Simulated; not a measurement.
{"material": "P4/nmm BaZrN₂(001) on C2/m As₂Te₃(100)", "family": "junctions of semiconductors and insulators", "design": {"substrate": "As2Te3", "film": "BaZrN2", "fit": 1}, "method": "One abrupt interface between two stoichiometric slabs in vacuum, at 0 K, with the film strained to the substrate. Indices are on the axes of each space group's standard setting. Each crystal was relaxed beforehand in r²SCAN+rVV10 in VASP. The learned potential PET-MAD ranked its faces and endings, and with D3 chose the arrangement, and but for magnetic metals and some other magnets set the film's thinning and inner displacements and each slab's far face, which DFT holds as they are. r²SCAN+rVV10 in our DFT code (PAW, 480 eV, dipole correction) relaxed up to 6 Å on each side of the interface, and the same atoms of each slab alone, for up to three pairs of endings. The values are those of the pair with the highest work of separation less the cost of its two cuts, which is the potential's less what the bare slabs gain in DFT. Band edges are those of the unstrained bulk crystals in HSE06, plus any spin–orbit shift from r²SCAN in VASP, lined up by the atoms' potentials in each slab's middle, and followed to the interface along any field there.", "check_against_measurements": {"summary": "The valence offsets were compared with published measurements on 103 pairs, whatever face was measured, and the conduction offsets on 40, many of them derived from measured gaps. They were 0.91 and 0.93 eV off (root mean square). Half of the valence offsets were within 0.38 eV, but 19 missed by over 1 eV, and the worst by 3.9 eV. Sorted afterwards, those with a face that is said to be made neutral by a partly filled plane, or with a warning of a field, did no better than predicting no change, and those with a gap of over 6 eV were about 1.2 eV off. The work and the dipole are unchecked. About a fifth of the library was added after this comparison: most of its magnets, ordered alloys and semimetals, every crystal of over 24 atoms, and those with Pr, Nd or a noble gas.", "properties": {"valence offset": {"bar": "missed, with a mean error in a change of 0.92 eV, against a bar of 0.35 and 1.76 for predicting no change", "least_change_taken_as_resolved": "0.95 eV"}, "conduction offset": {"bar": "missed, with a mean error in a change of 0.70 eV, against a bar of 0.35 and 1.42 for predicting no change", "least_change_taken_as_resolved": "0.95 eV"}}}, "known_limit": "Our DFT code often warns that a k-mesh, which is shifted off Γ, lacks the crystal's symmetry. For 107 bulk crystals with that warning, the HSE06 gaps were within 0.1 eV of VASP's. Its effect on the slabs is untested.", "warnings": ["Spin–orbit coupling may close or invert As₂Te₃'s gap, which these edges don't allow for, so they may be out by a few tenths of an eV.", "Nothing tests how far the two crystals would react in time, or whether this interface could be grown. Other faces, endings or oxygen contents can give very different values."], "caution": "Some of these results are doubtful; see the notes after them.", "substrate": {"formula": "As2Te3", "space_group": "C2/m", "lattice_lengths_A": [14.653, 4.022, 10.022], "face": "(100)", "cells_in_the_ending": 1, "outer_planes_before_relaxing": "Te, AsTe at 1.3 Å, AsTe at 2.6 Å", "on_the_relaxed_bare_face": "each element's outermost atom lies at a depth of 0.0 Å for Te and 1.2 Å for As", "hse06_gap_eV": 0.67, "r2scan_rvv10_gap_without_spin_orbit_coupling_eV": 0.57, "spin_orbit_coupling_included": true, "bare_ionisation_energy_eV": 4.88, "bare_electron_affinity_eV": 4.22}, "film": {"formula": "BaZrN2", "space_group": "P4/nmm", "lattice_lengths_A": [4.163, 4.163, 8.362], "face": "(001)", "cells_in_the_ending": 1, "outer_planes_before_relaxing": "BaN, Zr at 2.2 Å, N₂ at 2.9 Å", "on_the_relaxed_bare_face": "each element's outermost atom lies at a depth of 0.0 Å for Ba, 0.4 Å for N and 2.4 Å for Zr", "note": "The lattice lengths are the unstrained crystal's, and the bare levels the strained film's.", "hse06_gap_eV": 1.98, "r2scan_rvv10_gap_without_spin_orbit_coupling_eV": 1.43, "spin_orbit_coupling_included": true, "bare_ionisation_energy_eV": 2.21, "bare_electron_affinity_eV": 0.22}, "fit": "5 cells of BaZrN₂(001) on 2 of As₂Te₃(100), with [100] along [010], in 80.6 Å² and 200 atoms; the film is strained by −3.4% and −3.7% in the plane and +4.5% along its normal", "values": {"valence_offset_eV": 0.25, "conduction_offset_eV": 1.57, "work_of_separation_J_per_m2": 0.49, "shortest_distance_across_A": 2.11, "interface_dipole_eV": -2.43, "alignment": "staggered (type II), with the lower conduction edge in As₂Te₃ and the higher valence edge in BaZrN₂"}, "standard_errors": {"valence_offset_eV": 0.2, "conduction_offset_eV": 0.2, "interface_dipole_eV": 0.2}, "definitions": {"valence_offset_eV": "The film's valence edge less the substrate's.", "conduction_offset_eV": "The film's conduction edge less the substrate's.", "work_of_separation_J_per_m2": "The energy to part the interface into two relaxed slabs, with the film still strained.", "shortest_distance_across_A": "The shortest distance between an atom of the substrate and one of the film.", "interface_dipole_eV": "How far joining raises the film's levels against the substrate's, from where a common vacuum level puts them.", "standard_errors": "Rough allowances for tied endings, a field in a slab, charge in r²SCAN's bands or a semimetal's gap on the k-mesh. They aren't statistical, and leave out the method's own error."}, "search": ["the learned potential PET-MAD, with D3's dispersion, relaxed 32 placings, and has a work of separation of 0.70 J/m² for this one", "As₂Te₃ ends, before relaxing and in one cell of its face, in Te, AsTe at 1.3 Å, AsTe at 2.6 Å", "BaZrN₂ ends, before relaxing and in one cell of its face, in BaN, Zr at 2.2 Å, N₂ at 2.9 Å"], "other_endings": [], "bonding": "shortest distance across 2.11 Å (N–Te, the film's atom first); contacts within 1.17 times their covalent radii and 0.7 Å of both atoms' shortest: N–Te 1.2 per nm² at 2.11 Å, Ba–Te 5.0 per nm² at 3.54–3.91 Å", "structure": {"cell_A": [[4.022, 0.0, 0.0], [0.0, 20.045, 0.0], [0.0, 0.0, 69.12]], "symbols": "Te As Te As Te Te As Te As Te Te As Te As Te Te As Te As Te Te As Te As Te Te As Te As Te Te As Te As Te Te As Te As Te Te As Te As Te Te As Te As Te Te As Te As Te Te As Te As Te Te As Te As Te Te As Te As Te Te As Te As Te Te As Te As Te Ba N Zr N N Zr N Ba Ba N Zr N N Zr N Ba Ba N Zr N N Zr N Ba Ba N Zr N N Zr N Ba Ba N Zr N N Zr N Ba Ba N Zr N N Zr N Ba Ba N Zr N N Zr N Ba Ba N Zr N N Zr N Ba Ba N Zr N N Zr N Ba Ba N Zr N N Zr N Ba Ba N Zr N N Zr N Ba Ba N Zr N N Zr N Ba Ba N Zr N N Zr N Ba Ba N Zr N N Zr N Ba Ba N Zr N N Zr N Ba", "substrate_atoms": 80, "positions_from_the_learned_potential_A": [[2.01, 5.13, 7.12], [4.02, 6.5, 8.32], [4.01, 1.83, 8.53], [2.0, 3.48, 9.66], [2.0, 8.78, 9.97], [4.02, 5.36, 10.68], [4.01, 0.61, 11.0], [2.0, 2.27, 12.11], [2.01, 7.55, 12.29], [0.0, 8.96, 13.5], [4.02, 4.61, 14.49], [2.01, 6.02, 15.7], [2.01, 1.3, 15.87], [4.02, 2.95, 16.98], [4.02, 8.18, 17.25], [2.01, 4.8, 18.04], [2.01, 0.01, 18.31], [4.02, 1.66, 19.42], [4.02, 6.96, 19.59], [2.01, 8.37, 20.8], [2.01, 4.02, 21.79], [0.0, 5.43, 23.0], [4.02, 0.71, 23.17], [2.01, 2.36, 24.28], [2.01, 7.59, 24.55], [4.02, 4.21, 25.34], [0.0, 9.44, 25.61], [2.01, 1.07, 26.72], [2.01, 6.37, 26.9], [0.0, 7.78, 28.1], [4.02, 3.43, 29.09], [2.01, 4.88, 30.22], [2.02, 0.19, 30.41], [4.01, 1.81, 31.55], [0.01, 7.11, 31.7], [2.03, 3.68, 32.6], [2.01, 8.87, 32.94], [4.02, 0.48, 34.02], [3.98, 5.62, 33.86], [2.03, 6.82, 35.34], [2.01, 15.15, 7.12], [4.02, 16.53, 8.32], [4.01, 11.85, 8.53], [2.0, 13.51, 9.66], [2.0, 18.8, 9.97], [4.02, 15.39, 10.68], [4.01, 10.63, 11.0], [2.0, 12.29, 12.11], [2.01, 17.58, 12.29], [0.0, 18.98, 13.5], [4.02, 14.64, 14.49], [2.01, 16.04, 15.7], [2.01, 11.32, 15.87], [4.02, 12.97, 16.98], [4.02, 18.2, 17.25], [2.01, 14.82, 18.04], [2.01, 10.03, 18.31], [4.02, 11.68, 19.42], [4.02, 16.98, 19.59], [2.01, 18.39, 20.8], [2.01, 14.05, 21.79], [0.0, 15.45, 23.0], [4.02, 10.73, 23.17], [2.01, 12.38, 24.28], [2.01, 17.61, 24.55], [4.02, 14.23, 25.34], [0.0, 19.46, 25.61], [2.01, 11.09, 26.72], [2.01, 16.39, 26.9], [0.0, 17.8, 28.1], [4.02, 13.45, 29.09], [2.01, 14.91, 30.24], [2.01, 10.2, 30.57], [4.01, 11.86, 31.64], [4.01, 17.07, 31.7], [2.01, 13.76, 32.66], [2.0, 18.91, 32.83], [0.0, 10.52, 34.16], [3.99, 15.7, 33.96], [1.99, 17.17, 35.2], [1.95, 6.79, 62.0], [3.95, 8.79, 61.52], [3.95, 8.8, 59.52], [1.94, 8.8, 58.73], [3.95, 6.79, 58.71], [1.94, 6.8, 57.94], [1.94, 6.8, 55.92], [3.95, 8.8, 55.66], [1.94, 6.8, 53.07], [3.95, 8.8, 52.8], [3.95, 8.8, 50.79], [1.94, 8.8, 50.0], [3.95, 6.8, 49.99], [1.94, 6.8, 49.2], [1.94, 6.8, 47.19], [3.95, 8.8, 46.92], [1.94, 6.8, 44.34], [3.95, 8.8, 44.07], [3.95, 8.82, 42.04], [1.94, 8.83, 41.31], [3.95, 6.8, 41.34], [1.93, 6.81, 40.51], [1.89, 6.83, 38.57], [3.99, 8.8, 37.82], [1.95, 2.79, 62.0], [3.95, 4.78, 61.52], [3.95, 4.79, 59.52], [1.94, 4.79, 58.73], [3.95, 2.78, 58.71], [1.94, 2.79, 57.94], [1.94, 2.79, 55.92], [3.95, 4.79, 55.66], [1.94, 2.79, 53.07], [3.95, 4.79, 52.8], [3.95, 4.79, 50.79], [1.94, 4.79, 50.0], [3.95, 2.79, 49.99], [1.94, 2.79, 49.2], [1.94, 2.79, 47.19], [3.95, 4.79, 46.92], [1.94, 2.79, 44.34], [3.95, 4.79, 44.07], [3.95, 4.78, 42.04], [1.94, 4.78, 41.29], [3.95, 2.79, 41.25], [1.94, 2.78, 40.43], [1.93, 2.79, 38.45], [4.0, 4.83, 37.88], [1.95, 18.82, 62.0], [3.95, 0.78, 61.52], [3.95, 0.78, 59.52], [1.94, 0.78, 58.73], [3.95, 18.82, 58.71], [1.94, 18.82, 57.94], [1.94, 18.82, 55.92], [3.95, 0.78, 55.66], [1.94, 18.82, 53.07], [3.95, 0.78, 52.8], [3.95, 0.78, 50.79], [1.94, 0.78, 50.0], [3.95, 18.82, 49.99], [1.94, 18.82, 49.2], [1.94, 18.82, 47.19], [3.95, 0.78, 46.92], [1.94, 18.82, 44.34], [3.95, 0.78, 44.07], [3.95, 0.8, 42.05], [1.94, 0.79, 41.32], [3.95, 18.82, 41.31], [1.94, 18.85, 40.48], [1.93, 18.89, 38.52], [3.96, 0.73, 37.77], [1.95, 14.81, 62.0], [3.95, 16.81, 61.52], [3.95, 16.82, 59.52], [1.94, 16.82, 58.73], [3.95, 14.81, 58.71], [1.94, 14.81, 57.94], [1.94, 14.81, 55.92], [3.95, 16.82, 55.66], [1.94, 14.81, 53.07], [3.95, 16.82, 52.8], [3.95, 16.82, 50.79], [1.94, 16.82, 50.0], [3.95, 14.81, 49.99], [1.94, 14.81, 49.2], [1.94, 14.81, 47.19], [3.95, 16.82, 46.92], [1.94, 14.81, 44.34], [3.95, 16.82, 44.07], [3.95, 16.81, 42.03], [1.94, 16.8, 41.25], [3.95, 14.8, 41.28], [1.94, 14.76, 40.46], [1.94, 14.72, 38.49], [3.98, 16.78, 38.05], [1.95, 10.8, 62.0], [3.95, 12.8, 61.52], [3.95, 12.81, 59.52], [1.94, 12.81, 58.73], [3.95, 10.8, 58.71], [1.94, 10.8, 57.94], [1.94, 10.8, 55.92], [3.95, 12.81, 55.66], [1.94, 10.81, 53.07], [3.95, 12.81, 52.8], [3.95, 12.81, 50.79], [1.94, 12.81, 50.0], [3.95, 10.8, 49.99], [1.94, 10.8, 49.2], [1.94, 10.8, 47.19], [3.95, 12.81, 46.92], [1.94, 10.81, 44.34], [3.95, 12.81, 44.07], [3.95, 12.79, 42.05], [1.94, 12.79, 41.33], [3.95, 10.81, 41.24], [1.94, 10.82, 40.42], [1.93, 10.83, 38.44], [3.97, 12.77, 37.73]], "relaxed_positions_A": [[2.01, 5.13, 7.12], [4.02, 6.5, 8.32], [4.01, 1.83, 8.53], [2.0, 3.48, 9.66], [2.0, 8.78, 9.97], [4.02, 5.36, 10.68], [4.01, 0.61, 11.0], [2.0, 2.27, 12.11], [2.01, 7.55, 12.29], [0.0, 8.96, 13.5], [4.02, 4.61, 14.49], [2.01, 6.02, 15.7], [2.01, 1.3, 15.87], [4.02, 2.95, 16.98], [4.02, 8.18, 17.25], [2.01, 4.8, 18.04], [2.01, 0.01, 18.31], [4.02, 1.66, 19.42], [4.02, 6.96, 19.59], [2.01, 8.37, 20.8], [2.01, 4.02, 21.79], [0.0, 5.43, 23.0], [4.02, 0.71, 23.17], [2.01, 2.36, 24.28], [2.01, 7.59, 24.55], [4.02, 4.21, 25.34], [0.0, 9.44, 25.61], [2.01, 1.07, 26.72], [2.01, 6.37, 26.9], [0.0, 7.78, 28.1], [4.02, 3.43, 29.09], [2.01, 4.87, 30.28], [2.01, 0.26, 30.35], [4.01, 1.93, 31.56], [0.01, 7.1, 31.84], [2.01, 3.69, 32.64], [2.04, 8.78, 33.02], [4.02, 0.54, 33.95], [3.99, 5.81, 34.11], [1.97, 6.72, 36.08], [2.01, 15.15, 7.12], [4.02, 16.53, 8.32], [4.01, 11.85, 8.53], [2.0, 13.51, 9.66], [2.0, 18.8, 9.97], [4.02, 15.39, 10.68], [4.01, 10.63, 11.0], [2.0, 12.29, 12.11], [2.01, 17.58, 12.29], [0.0, 18.98, 13.5], [4.02, 14.64, 14.49], [2.01, 16.04, 15.7], [2.01, 11.32, 15.87], [4.02, 12.97, 16.98], [4.02, 18.2, 17.25], [2.01, 14.82, 18.04], [2.01, 10.03, 18.31], [4.02, 11.68, 19.42], [4.02, 16.98, 19.59], [2.01, 18.39, 20.8], [2.01, 14.05, 21.79], [0.0, 15.45, 23.0], [4.02, 10.73, 23.17], [2.01, 12.38, 24.28], [2.01, 17.61, 24.55], [4.02, 14.23, 25.34], [0.0, 19.46, 25.61], [2.01, 11.09, 26.72], [2.01, 16.39, 26.9], [0.0, 17.8, 28.1], [4.02, 13.45, 29.09], [2.01, 14.9, 30.27], [2.02, 10.15, 30.66], [4.02, 11.85, 31.69], [4.02, 17.14, 31.67], [2.01, 13.75, 32.65], [2.01, 18.99, 32.72], [0.01, 10.57, 34.12], [4.01, 15.89, 33.98], [2.0, 17.35, 35.19], [1.96, 6.74, 61.85], [3.95, 8.74, 61.37], [3.96, 8.74, 59.37], [1.95, 8.74, 58.58], [3.96, 6.74, 58.56], [1.95, 6.74, 57.79], [1.95, 6.74, 55.78], [3.96, 8.75, 55.51], [1.95, 6.74, 52.92], [3.96, 8.75, 52.66], [3.96, 8.74, 50.64], [1.95, 8.74, 49.85], [3.96, 6.74, 49.84], [1.95, 6.74, 49.05], [1.95, 6.74, 47.04], [3.96, 8.75, 46.77], [1.95, 6.74, 44.19], [3.96, 8.75, 43.92], [3.96, 8.74, 41.89], [1.95, 8.72, 41.11], [3.96, 6.75, 41.01], [1.94, 6.76, 40.24], [1.91, 6.81, 38.19], [3.97, 9.09, 37.74], [1.96, 2.73, 61.85], [3.95, 4.73, 61.37], [3.96, 4.73, 59.37], [1.95, 4.73, 58.58], [3.96, 2.73, 58.56], [1.95, 2.73, 57.79], [1.95, 2.73, 55.78], [3.96, 4.74, 55.51], [1.95, 2.73, 52.92], [3.96, 4.74, 52.66], [3.96, 4.74, 50.64], [1.95, 4.73, 49.85], [3.96, 2.73, 49.84], [1.95, 2.73, 49.05], [1.95, 2.73, 47.04], [3.96, 4.74, 46.77], [1.95, 2.73, 44.19], [3.96, 4.74, 43.92], [3.96, 4.75, 41.88], [1.95, 4.77, 41.08], [3.96, 2.76, 41.12], [1.95, 2.71, 40.32], [1.95, 2.69, 38.32], [3.97, 4.42, 37.83], [1.96, 18.77, 61.85], [3.95, 0.72, 61.37], [3.96, 0.72, 59.37], [1.95, 0.72, 58.58], [3.96, 18.76, 58.56], [1.95, 18.77, 57.79], [1.95, 18.77, 55.78], [3.96, 0.73, 55.51], [1.95, 18.77, 52.92], [3.96, 0.73, 52.66], [3.96, 0.73, 50.64], [1.95, 0.73, 49.85], [3.96, 18.77, 49.84], [1.95, 18.77, 49.05], [1.95, 18.77, 47.04], [3.96, 0.73, 46.77], [1.95, 18.77, 44.19], [3.96, 0.73, 43.92], [3.96, 0.74, 41.92], [1.95, 0.74, 41.18], [3.96, 18.77, 41.15], [1.95, 18.79, 40.35], [1.94, 18.82, 38.36], [3.95, 0.57, 37.72], [1.96, 14.76, 61.85], [3.95, 16.76, 61.37], [3.96, 16.76, 59.37], [1.95, 16.76, 58.58], [3.96, 14.75, 58.56], [1.95, 14.76, 57.79], [1.95, 14.76, 55.78], [3.96, 16.76, 55.51], [1.95, 14.76, 52.92], [3.96, 16.76, 52.66], [3.96, 16.76, 50.64], [1.95, 16.76, 49.85], [3.96, 14.76, 49.84], [1.95, 14.76, 49.05], [1.95, 14.76, 47.04], [3.96, 16.76, 46.77], [1.95, 14.76, 44.19], [3.96, 16.76, 43.92], [3.96, 16.75, 41.9], [1.95, 16.75, 41.1], [3.96, 14.74, 41.13], [1.95, 14.71, 40.34], [1.95, 14.68, 38.34], [3.98, 16.71, 38.05], [1.96, 10.75, 61.85], [3.95, 12.75, 61.37], [3.96, 12.75, 59.37], [1.95, 12.75, 58.58], [3.96, 10.75, 58.56], [1.95, 10.75, 57.79], [1.95, 10.75, 55.78], [3.96, 12.75, 55.51], [1.95, 10.75, 52.92], [3.96, 12.75, 52.66], [3.96, 12.75, 50.64], [1.95, 12.75, 49.85], [3.96, 10.75, 49.84], [1.95, 10.75, 49.05], [1.95, 10.75, 47.04], [3.96, 12.75, 46.77], [1.95, 10.75, 44.19], [3.96, 12.75, 43.92], [3.96, 12.74, 41.92], [1.95, 12.73, 41.19], [3.96, 10.73, 41.11], [1.95, 10.77, 40.32], [1.95, 10.81, 38.31], [3.95, 12.86, 37.67]], "largest_force_eV_per_A": 0.029}, "notes_on_the_results": {"warnings": ["Alone, the slab of BaZrN₂ has states deep in its gap, as a face that isn't fully reconstructed does. Its bare levels, the dipole and the work may therefore be far from a real surface's, and so may the line-up where the crystals hardly bond.", "In r²SCAN's narrower gaps the two crystals' bands overlap, so charge that passes between them may make the offsets too small."]}, "run_times": ["structure search with the learned potential PET-MAD and D3 (200 atoms): 413 s on 16 vCPUs (AMD EPYC).", "r²SCAN+rVV10 potentials and edges of a bulk crystal in our DFT code, 2 runs (8 to 10 atoms): 4 to 6 s each on 16 vCPUs (AMD EPYC).", "HSE06 band edges of a bulk crystal in our DFT code, 2 runs (8 to 10 atoms): 19 to 23 s each on 16 vCPUs (AMD EPYC).", "r²SCAN+rVV10 relaxation of a slab in our DFT code, 3 runs (80 to 200 atoms): 209 to 4,280 s each on 16 vCPUs (AMD EPYC, Intel Xeon).", "r²SCAN+rVV10 relaxation of a slab in our DFT code (200 atoms): 3,652 s on 60 vCPUs (Intel Xeon).", "r²SCAN+rVV10 single point of a slab in our DFT code (200 atoms): 781 s on 60 vCPUs (Intel Xeon).", "r²SCAN+rVV10 single point of a slab in our DFT code, 2 runs (80 to 120 atoms): 245 to 350 s each on 16 vCPUs (Intel Xeon).", "r²SCAN+rVV10 relaxation of a slab in our DFT code, with no result as it stopped with an error, 3 runs: 697 to 3,871 s each on 16 vCPUs (Intel Xeon)."]}